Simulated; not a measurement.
{"formula": "MnAl4", "space_group": "Cm", "property": "magnetic ground state among collinear orders", "method": {"name": "r²SCAN", "program": "dft", "known_error": "On metals of V to Ni other than oxides and halides in our tests, it told rightly whether a magnet has a net moment or is an antiferromagnet in 82 of 96, made strong magnets' net moments 14% too large on average, and gave moments to 13 of 22 that have no magnetic order. Its competing phases and elements may have used one too. Put on one zero, their energies agreed within 0.13 meV per atom in nine of ten, but about one magnetic run in fifty ended in another state."}, "notes": ["The moments are spins alone, and a site's is that within a sphere whose radius is about 0.4 of its atom's shortest bond.", "A label such as Mn1 counts that element's sites, in the structure's order.", "r²SCAN can give a metal moments that are too large, or that the real one lacks, and can choose the wrong order."], "caution": "Some of these results are doubtful; see the notes after them.", "values": {"magnetic_order": "antiferromagnetic", "kind_of_order_is_decided_in_this_method": true, "net_moment_μB_per_formula_unit": 0.0, "site_moments_μB": {"Mn1": [2.13, -2.13], "Mn2": [2.25, -2.25, 2.21, -2.21], "Al3": [0.03, -0.03], "Al4": [0.06, -0.06, 0.01, -0.01], "Al6": [0.05, -0.05]}, "list_of_orders": [{"order": "the ground state's order (spins opposed in none of the Mn1–Mn2 pairs at 3.31 Å, half of the Mn2–Mn2 pairs at 4.58 Å and all of the Mn1–Mn2 pairs at 4.67 Å)", "energy_meV_per_magnetic_atom": -70}, {"order": "spins opposed in half of the Mn1–Mn2 pairs at 3.31 Å, all of the Mn2–Mn2 pairs at 4.58 Å and half of the Mn1–Mn2 pairs at 4.67 Å", "energy_meV_per_magnetic_atom": -43}, {"order": "spins opposed in all of the Mn1–Mn2 pairs at 3.31 Å, none of the Mn2–Mn2 pairs at 4.58 Å and none of the Mn1–Mn2 pairs at 4.67 Å", "energy_meV_per_magnetic_atom": -29}, {"order": "parallel spins (1.2 μB on Mn)", "energy_meV_per_magnetic_atom": 0}]}, "structure": {"cell": {"a": 5.106, "b": 17.383, "c": 5.033, "beta": 99.64}, "sites": [["Mn", "2a", 0, 0, 0], ["Mn", "4b", 0.1422, 0.3621, 0.6545], ["Al", "2a", 0.4908, 0, 0.8433], ["Al", "2a", 0.8354, 0, 0.4806], ["Al", "4b", 0.1512, 0.118, 0.7731], ["Al", "4b", 0.2689, 0.2295, 0.3972], ["Al", "4b", 0.3063, 0.3743, 0.1727], ["Al", "4b", 0.3267, 0.0754, 0.3053], ["Al", "4b", 0.4525, 0.2466, 0.9119]], "relaxed_in": "r²SCAN", "starting_structure": "a guess, made by putting other elements into another crystal's structure, and relaxing or resizing it with learned potentials"}, "ground_state": {"method": "r²SCAN", "program": "dft", "energy_above_hull_meV_per_atom": 28}, "notes_on_the_results": {"notes": ["By their coarse meshes of k-points, the list's energies can be several meV off.", "Spins are parallel out to 3.32 Å, and opposed in all of the Mn1–Mn2 pairs at 4.63 Å and in half of the Mn2–Mn2 pairs at 4.66 Å.", "This is the lowest state found from 17 collinear starts. The list's distances and energies, per Mn, are from rougher runs with fewer k-points, on the structure relaxed from parallel spins. With the two compared states relaxed and with the full k-points, this state lies 97 meV per Mn below parallel spins. The list leaves out further states, from −26 up.", "In its magnetic order, a distortion shifts atoms by up to 0.01 Å, which is averaged out in the structure that is given."]}}